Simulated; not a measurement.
{"series": "Thermal ALD on C49-TiSi₂(021) from TiF4", "what_changes": "the co-reactant", "about": "These values are gathered from the members' own records, and the series may have further members that aren't given here. A pair of members is compared in the methods that have both. The methods disagree on it if two put it in opposite orders, each by more than any stated margin, and it's otherwise too close to tell if one is within that margin. Signs are counted likewise. A percentage is null where the mean size is within the margin. Agreement between methods doesn't show that they're right.", "quantities": [{"quantity": "the lowest temperature at which the film grows, limited or not, in K", "methods_and_checks": ["Our own mean-field simulations of thermal ALD on one face of the film, every 25 °C from 50 to 650 °C, with rate constants from plane-wave DFT: rev-vdW-DF2's structures and vibrations, and each functional's single points. Doses are 10 Pa of the precursor for 2 s and 100 Pa of each co-reactant for 10 s. optB88-vdW is close kin to rev-vdW-DF2, and RPBE has no dispersion, which can give a molecule a false barrier to landing. The model has only the film's own surface and buries free carbon only where a quantity says so, so it can miss the decomposition that ends a real window. It assumes that by-products never return, so that an uphill cycle can run, that a dose of Si or B limits itself, and that just one layer of a compound film can react in a cycle, and mixes freely. It also assumes that H and a co-reactant's own species don't crowd the precursor's, though in DFT's layers they do. Many windows rest on that, so a note gives rev-vdW-DF2's value with shared crowding where it differs. Each cycle has its own list of steps, whose choice can change a carbon-bearing precursor's growth hundreds of times, and decide whether there is any. A full layer can jam, since a step's products need their whole size in it, which can give a false lack of growth. Growth counts as the film's where it's near its composition, the precursor doesn't go on depositing with its residues, and no one foreign solid stays favoured, with over one atom a nm² of its foreign elements on the face, through all the doses (in unlimited growth, the precursor's) of the last cycle, or of most of the last ones where they swing. One usually is after some dose, so a real film may be impure. Growth doesn't count as self-limited where a longer dose of the precursor, or of a co-reactant with Al or Zn, was found to raise the deposit steeply, to several layers. All four functionals put every checked deposition from a halide, a carbonyl or RuO4 too far uphill, by about half of its enthalpy's mean size, so a lack of growth, or etching, may be false even where they agree. This model missed our pass mark against published processes (70% of each outcome right, and temperatures within 50 K, better than guessing their median and 75% in order). So did an earlier version, whose cases guided its changes. It ran at its own doses, on flat faces, and is fitted to no case, but wasn't built blind to any. Growth counted, self-limited or not, at any temperature that the paper tried, unless one foreign solid stayed favoured. The figures are rev-vdW-DF2's. Its new cases are too few for a pass. Of 6 processes that grew the metal, it grew it in 3, but all of those are just old cases with one more dose. In 6 that grew an oxide or a nitride, it grew no metal, but nothing else either. For 7 precursors, its temperatures of decomposition were a mean 219 K from the published ones (42% of the absolute temperature; +162 K with its sign), or 120 K (23%; +40 K) if their carbon can become graphite, against 85 K for guessing their median. Many of the published ones are only upper bounds, and one is disputed. On the old cases, which are no test of the changes, it grew the metal in 19 of the 24 that did (RPBE in 4, and rev-vdW-DF2 in 2 if every adsorbate crowds every other), and wrongly in 3 of the 11 that didn't. It was off by 78 K (16%; +58 K) in 18 lowest reported temperatures of growth, against 47 K for guessing, and by 267 K (50%; +255 K) in 8 of decomposition, or 126 K (24%; +37 K) with graphite, against 86 K. Temperatures outside 50 to 650 °C count as those ends, and without graphite 9 of the 15 precursors didn't decompose below 650 °C. Most of the processes that grew the metal burn the ligands of Ru, Rh or Ir, and none confirms the model's growth from a chloride, or of a silicide or an aluminide. The model also missed our pass mark on published processes for Co, Cu, Ni, Pt, W and four nitrides, with no silicide or aluminide among them. They were listed beforehand, but the model was then changed after runs on closely related cycles, and a few weren't calculated. In rev-vdW-DF2 it grew the metal in 13 of 15 that did (7 if every adsorbate crowds every other, and 4 in RPBE), though two of those were only a Cu precursor's own decomposition. The count stayed at 13 until more of nitrogen's steps were added, which made it 14, but that came after these results had been seen, so the gain is no test. It grew the metal in just 2 of 12 more that had been set aside as poorer tests. It grew a conducting nitride in 2 of 10 that did, and only from 450 °C. Of 28 that gave an oxide, another nitride or nothing, it wrongly grew the conductor in 11 (4 with that crowding), and nothing in 14. With O₂ or O₃ as the only co-reactant, all 12 processes of Co, Cu, Ni and W really gave oxides, but it gave the metal in 7. It was off by a mean 122 K (23% of the absolute temperature; +89 K with its sign) in 11 lowest reported temperatures of growth, most of all on the nitrides, against 79 K for guessing their median. In 11 temperatures of decomposition, many only bounds and none on Cu or Ni, it was off by 264 K (51%; +264 K), or 135 K (26%; +84 K) with graphite, against 66 K. Those figures count as 650 °C the 2 that didn't grow below that, and the 7 that didn't decompose (1 with graphite)."], "members": [{"member": "Si2Cl6 and then H2", "note": "None up to 923 K in rev-vdW-DF2, r²SCAN+rVV10, optB88-vdW and RPBE. TiF3 leaves as fast as its vapour pressure in the model allows at 375 to 450 °C in r²SCAN+rVV10; 325 to 350 °C in optB88-vdW. That rate is an upper bound, and the pressure can be several powers of ten off, so any etching, onset or end of growth there is unsure."}, {"member": "Si2H6", "note": "None up to 923 K in RPBE. With shared crowding, 573 K. TiF3 leaves as fast as its vapour pressure in the model allows at 375 to 450 °C in r²SCAN+rVV10; 325 to 350 °C in optB88-vdW. That rate is an upper bound, and the pressure can be several powers of ten off, so any etching, onset or end of growth there is unsure. In rev-vdW-DF2 at 350 to 400 °C a dose converts or removes nearly all of the main solid in the one layer within reach, so with a deeper reach it might go on.", "rev-vdW-DF2": 473.0, "r²SCAN+rVV10": 498.0, "optB88-vdW": 423.0}, {"member": "Si3H8", "note": "None up to 923 K in RPBE. With shared crowding, 573 K. TiF3 leaves as fast as its vapour pressure in the model allows at 375 to 450 °C in r²SCAN+rVV10; 325 to 350 °C in optB88-vdW. That rate is an upper bound, and the pressure can be several powers of ten off, so any etching, onset or end of growth there is unsure. In rev-vdW-DF2 at 350 to 400 °C a dose converts or removes nearly all of the main solid in the one layer within reach, so with a deeper reach it might go on.", "rev-vdW-DF2": 473.0, "r²SCAN+rVV10": 498.0, "optB88-vdW": 423.0}, {"member": "SiCl4 and then H2", "note": "None up to 923 K in rev-vdW-DF2, r²SCAN+rVV10, optB88-vdW and RPBE. TiF3 leaves as fast as its vapour pressure in the model allows at 375 to 450 °C in r²SCAN+rVV10; 325 to 350 °C in optB88-vdW. That rate is an upper bound, and the pressure can be several powers of ten off, so any etching, onset or end of growth there is unsure."}, {"member": "SiH2Cl2", "note": "None up to 923 K in RPBE. With shared crowding, none. The cycles already deposit from 448 K in optB88-vdW (solid TiCl3), and only the favouring of that solid keeps this from counting. How much of it would form wasn't calculated. TiF3 leaves as fast as its vapour pressure in the model allows at 375 to 450 °C in r²SCAN+rVV10; 325 to 350 °C in optB88-vdW. That rate is an upper bound, and the pressure can be several powers of ten off, so any etching, onset or end of growth there is unsure. Such swings need the model's uniform layer, and may not be real. In rev-vdW-DF2 at 325 to 400 °C a dose converts or removes nearly all of the main solid in the one layer within reach, so with a deeper reach it might go on. Near or below the simulated amounts of Cl*, DFT's layers rebuild the face or react, so their saturation is unsure, and a real face may go on reacting.", "rev-vdW-DF2": 498.0, "r²SCAN+rVV10": 548.0, "optB88-vdW": 473.0}, {"member": "SiH2I2", "note": "None up to 923 K in RPBE. With shared crowding, none. TiF3 leaves as fast as its vapour pressure in the model allows at 375 to 450 °C in r²SCAN+rVV10; 325 to 350 °C in optB88-vdW. That rate is an upper bound, and the pressure can be several powers of ten off, so any etching, onset or end of growth there is unsure. In rev-vdW-DF2 at 325 to 400 °C a dose converts or removes nearly all of the main solid in the one layer within reach, so with a deeper reach it might go on.", "rev-vdW-DF2": 473.0, "r²SCAN+rVV10": 673.0, "optB88-vdW": 548.0}, {"member": "SiH3CH3", "note": "None up to 923 K in rev-vdW-DF2, r²SCAN+rVV10, optB88-vdW and RPBE. With shared crowding, 798 K. The cycles already deposit from 673 K in rev-vdW-DF2 (solid C), 673 K in r²SCAN+rVV10 (solid C) and 623 K in optB88-vdW (solid C), and only the favouring of that solid keeps this from counting. How much of it would form wasn't calculated. TiF3 leaves as fast as its vapour pressure in the model allows at 375 to 425 °C in r²SCAN+rVV10; 325 to 350 °C in optB88-vdW. That rate is an upper bound, and the pressure can be several powers of ten off, so any etching, onset or end of growth there is unsure."}, {"member": "SiH3Cl", "note": "None up to 923 K in RPBE. With shared crowding, 523 K. The cycles already deposit from 448 K in r²SCAN+rVV10 (solid TiCl3) and 398 K in optB88-vdW (solid TiCl3), and only the favouring of that solid keeps this from counting. How much of it would form wasn't calculated. TiF3 leaves as fast as its vapour pressure in the model allows at 375 to 450 °C in r²SCAN+rVV10; 325 to 350 °C in optB88-vdW. That rate is an upper bound, and the pressure can be several powers of ten off, so any etching, onset or end of growth there is unsure. In rev-vdW-DF2 at 350 to 400 °C a dose converts or removes nearly all of the main solid in the one layer within reach, so with a deeper reach it might go on. Near or below the simulated amounts of SiCl*, DFT's layers rebuild the face or react, so their saturation is unsure, and a real face may go on reacting.", "rev-vdW-DF2": 398.0, "r²SCAN+rVV10": 548.0, "optB88-vdW": 473.0}, {"member": "SiH3N(CH3)2", "note": "None up to 923 K in rev-vdW-DF2, r²SCAN+rVV10, optB88-vdW and RPBE. With shared crowding, 623 K. The cycles already deposit from 598 K in rev-vdW-DF2 (solid C), 623 K in r²SCAN+rVV10 (solid C) and 598 K in optB88-vdW (solid C), and only the favouring of that solid keeps this from counting. How much of it would form wasn't calculated. TiF3 leaves as fast as its vapour pressure in the model allows at 375 to 400 °C in r²SCAN+rVV10; 325 to 350 °C in optB88-vdW. That rate is an upper bound, and the pressure can be several powers of ten off, so any etching, onset or end of growth there is unsure."}, {"member": "SiH4", "note": "None up to 923 K in RPBE. With shared crowding, 548 K. TiF3 leaves as fast as its vapour pressure in the model allows at 375 to 450 °C in r²SCAN+rVV10; 325 to 350 °C in optB88-vdW. That rate is an upper bound, and the pressure can be several powers of ten off, so any etching, onset or end of growth there is unsure. In rev-vdW-DF2 at 350 to 400 °C a dose converts or removes nearly all of the main solid in the one layer within reach, so with a deeper reach it might go on.", "rev-vdW-DF2": 473.0, "r²SCAN+rVV10": 498.0, "optB88-vdW": 423.0}, {"member": "SiH4 and then H2", "note": "None up to 923 K in RPBE. With shared crowding, 548 K. TiF3 leaves as fast as its vapour pressure in the model allows at 375 to 450 °C in r²SCAN+rVV10; 325 to 350 °C in optB88-vdW. That rate is an upper bound, and the pressure can be several powers of ten off, so any etching, onset or end of growth there is unsure. In rev-vdW-DF2 at 350 to 400 °C a dose converts or removes nearly all of the main solid in the one layer within reach, so with a deeper reach it might go on.", "rev-vdW-DF2": 473.0, "r²SCAN+rVV10": 473.0, "optB88-vdW": 398.0}, {"member": "SiHCl3 and then H2", "note": "None up to 923 K in optB88-vdW and RPBE. With shared crowding, none. TiF3 leaves as fast as its vapour pressure in the model allows at 375 to 450 °C in r²SCAN+rVV10; 325 to 350 °C in optB88-vdW. That rate is an upper bound, and the pressure can be several powers of ten off, so any etching, onset or end of growth there is unsure. In rev-vdW-DF2 at 325 to 400 °C a dose converts or removes nearly all of the main solid in the one layer within reach, so with a deeper reach it might go on.", "rev-vdW-DF2": 523.0, "r²SCAN+rVV10": 623.0}], "agreement": {"all methods": {"on_each_member's_sign": {"agree": 8, "disagree": 0}, "on_each_pair's_order": {"agree": 6, "disagree": 5, "too_close_to_tell": 17}}, "r²SCAN+rVV10 against rev-vdW-DF2": {"on_each_member's_sign": {"agree": 8, "disagree": 0}, "on_each_pair's_order": {"agree": 6, "disagree": 5, "too_close_to_tell": 17}, "mean_difference": 71.9, "mean_absolute_difference_as_percent_of_the_mean_size": 15.2, "mean_absolute_difference_in_changes_between_members_as_percent_of_their_mean_size": 227.5}, "optB88-vdW against rev-vdW-DF2": {"on_each_member's_sign": {"agree": 7, "disagree": 0}, "on_each_pair's_order": {"agree": 1, "disagree": 4, "too_close_to_tell": 16}, "mean_difference": -14.3, "mean_absolute_difference_as_percent_of_the_mean_size": 12.3, "mean_absolute_difference_in_changes_between_members_as_percent_of_their_mean_size": 241.7}}}, {"quantity": "the width of the film's window of self-limited growth up to 400 °C, in K (25 for each temperature in it)", "methods_and_checks": ["Our own mean-field simulations of thermal ALD on one face of the film, every 25 °C from 50 to 650 °C, with rate constants from plane-wave DFT: rev-vdW-DF2's structures and vibrations, and each functional's single points. Doses are 10 Pa of the precursor for 2 s and 100 Pa of each co-reactant for 10 s. optB88-vdW is close kin to rev-vdW-DF2, and RPBE has no dispersion, which can give a molecule a false barrier to landing. The model has only the film's own surface and buries free carbon only where a quantity says so, so it can miss the decomposition that ends a real window. It assumes that by-products never return, so that an uphill cycle can run, that a dose of Si or B limits itself, and that just one layer of a compound film can react in a cycle, and mixes freely. It also assumes that H and a co-reactant's own species don't crowd the precursor's, though in DFT's layers they do. Many windows rest on that, so a note gives rev-vdW-DF2's value with shared crowding where it differs. Each cycle has its own list of steps, whose choice can change a carbon-bearing precursor's growth hundreds of times, and decide whether there is any. A full layer can jam, since a step's products need their whole size in it, which can give a false lack of growth. Growth counts as the film's where it's near its composition, the precursor doesn't go on depositing with its residues, and no one foreign solid stays favoured, with over one atom a nm² of its foreign elements on the face, through all the doses (in unlimited growth, the precursor's) of the last cycle, or of most of the last ones where they swing. One usually is after some dose, so a real film may be impure. Growth doesn't count as self-limited where a longer dose of the precursor, or of a co-reactant with Al or Zn, was found to raise the deposit steeply, to several layers. All four functionals put every checked deposition from a halide, a carbonyl or RuO4 too far uphill, by about half of its enthalpy's mean size, so a lack of growth, or etching, may be false even where they agree. This model missed our pass mark against published processes (70% of each outcome right, and temperatures within 50 K, better than guessing their median and 75% in order). So did an earlier version, whose cases guided its changes. It ran at its own doses, on flat faces, and is fitted to no case, but wasn't built blind to any. Growth counted, self-limited or not, at any temperature that the paper tried, unless one foreign solid stayed favoured. The figures are rev-vdW-DF2's. Its new cases are too few for a pass. Of 6 processes that grew the metal, it grew it in 3, but all of those are just old cases with one more dose. In 6 that grew an oxide or a nitride, it grew no metal, but nothing else either. For 7 precursors, its temperatures of decomposition were a mean 219 K from the published ones (42% of the absolute temperature; +162 K with its sign), or 120 K (23%; +40 K) if their carbon can become graphite, against 85 K for guessing their median. Many of the published ones are only upper bounds, and one is disputed. On the old cases, which are no test of the changes, it grew the metal in 19 of the 24 that did (RPBE in 4, and rev-vdW-DF2 in 2 if every adsorbate crowds every other), and wrongly in 3 of the 11 that didn't. It was off by 78 K (16%; +58 K) in 18 lowest reported temperatures of growth, against 47 K for guessing, and by 267 K (50%; +255 K) in 8 of decomposition, or 126 K (24%; +37 K) with graphite, against 86 K. Temperatures outside 50 to 650 °C count as those ends, and without graphite 9 of the 15 precursors didn't decompose below 650 °C. Most of the processes that grew the metal burn the ligands of Ru, Rh or Ir, and none confirms the model's growth from a chloride, or of a silicide or an aluminide. The model also missed our pass mark on published processes for Co, Cu, Ni, Pt, W and four nitrides, with no silicide or aluminide among them. They were listed beforehand, but the model was then changed after runs on closely related cycles, and a few weren't calculated. In rev-vdW-DF2 it grew the metal in 13 of 15 that did (7 if every adsorbate crowds every other, and 4 in RPBE), though two of those were only a Cu precursor's own decomposition. The count stayed at 13 until more of nitrogen's steps were added, which made it 14, but that came after these results had been seen, so the gain is no test. It grew the metal in just 2 of 12 more that had been set aside as poorer tests. It grew a conducting nitride in 2 of 10 that did, and only from 450 °C. Of 28 that gave an oxide, another nitride or nothing, it wrongly grew the conductor in 11 (4 with that crowding), and nothing in 14. With O₂ or O₃ as the only co-reactant, all 12 processes of Co, Cu, Ni and W really gave oxides, but it gave the metal in 7. It was off by a mean 122 K (23% of the absolute temperature; +89 K with its sign) in 11 lowest reported temperatures of growth, most of all on the nitrides, against 79 K for guessing their median. In 11 temperatures of decomposition, many only bounds and none on Cu or Ni, it was off by 264 K (51%; +264 K), or 135 K (26%; +84 K) with graphite, against 66 K. Those figures count as 650 °C the 2 that didn't grow below that, and the 7 that didn't decompose (1 with graphite)."], "members": [{"member": "Si2Cl6 and then H2", "note": "TiF3 leaves as fast as its vapour pressure in the model allows at 375 to 450 °C in r²SCAN+rVV10; 325 to 350 °C in optB88-vdW. That rate is an upper bound, and the pressure can be several powers of ten off, so any etching, onset or end of growth there is unsure.", "rev-vdW-DF2": 0.0, "r²SCAN+rVV10": 0.0, "optB88-vdW": 0.0, "RPBE": 0.0}, {"member": "Si2H6", "note": "With shared crowding, 125 K. TiF3 leaves as fast as its vapour pressure in the model allows at 375 to 450 °C in r²SCAN+rVV10; 325 to 350 °C in optB88-vdW. That rate is an upper bound, and the pressure can be several powers of ten off, so any etching, onset or end of growth there is unsure. In rev-vdW-DF2 at 350 to 400 °C a dose converts or removes nearly all of the main solid in the one layer within reach, so with a deeper reach it might go on.", "RPBE": 0.0}, {"member": "Si3H8", "note": "With shared crowding, 125 K. TiF3 leaves as fast as its vapour pressure in the model allows at 375 to 450 °C in r²SCAN+rVV10; 325 to 350 °C in optB88-vdW. That rate is an upper bound, and the pressure can be several powers of ten off, so any etching, onset or end of growth there is unsure. In rev-vdW-DF2 at 350 to 400 °C a dose converts or removes nearly all of the main solid in the one layer within reach, so with a deeper reach it might go on.", "RPBE": 0.0}, {"member": "SiCl4 and then H2", "note": "TiF3 leaves as fast as its vapour pressure in the model allows at 375 to 450 °C in r²SCAN+rVV10; 325 to 350 °C in optB88-vdW. That rate is an upper bound, and the pressure can be several powers of ten off, so any etching, onset or end of growth there is unsure.", "rev-vdW-DF2": 0.0, "r²SCAN+rVV10": 0.0, "optB88-vdW": 0.0, "RPBE": 0.0}, {"member": "SiH2Cl2", "note": "With shared crowding, 0 K. TiF3 leaves as fast as its vapour pressure in the model allows at 375 to 450 °C in r²SCAN+rVV10; 325 to 350 °C in optB88-vdW. That rate is an upper bound, and the pressure can be several powers of ten off, so any etching, onset or end of growth there is unsure. Such swings need the model's uniform layer, and may not be real. In rev-vdW-DF2 at 325 to 400 °C a dose converts or removes nearly all of the main solid in the one layer within reach, so with a deeper reach it might go on. Near or below the simulated amounts of Cl*, DFT's layers rebuild the face or react, so their saturation is unsure, and a real face may go on reacting.", "r²SCAN+rVV10": 150.0, "RPBE": 0.0}, {"member": "SiH2I2", "note": "With shared crowding, 0 K. TiF3 leaves as fast as its vapour pressure in the model allows at 375 to 450 °C in r²SCAN+rVV10; 325 to 350 °C in optB88-vdW. That rate is an upper bound, and the pressure can be several powers of ten off, so any etching, onset or end of growth there is unsure. In rev-vdW-DF2 at 325 to 400 °C a dose converts or removes nearly all of the main solid in the one layer within reach, so with a deeper reach it might go on.", "RPBE": 0.0}, {"member": "SiH3CH3", "note": "TiF3 leaves as fast as its vapour pressure in the model allows at 375 to 425 °C in r²SCAN+rVV10; 325 to 350 °C in optB88-vdW. That rate is an upper bound, and the pressure can be several powers of ten off, so any etching, onset or end of growth there is unsure.", "rev-vdW-DF2": 0.0, "r²SCAN+rVV10": 0.0, "optB88-vdW": 0.0, "RPBE": 0.0}, {"member": "SiH3Cl", "note": "TiF3 leaves as fast as its vapour pressure in the model allows at 375 to 450 °C in r²SCAN+rVV10; 325 to 350 °C in optB88-vdW. That rate is an upper bound, and the pressure can be several powers of ten off, so any etching, onset or end of growth there is unsure. In rev-vdW-DF2 at 350 to 400 °C a dose converts or removes nearly all of the main solid in the one layer within reach, so with a deeper reach it might go on. Near or below the simulated amounts of SiCl*, DFT's layers rebuild the face or react, so their saturation is unsure, and a real face may go on reacting.", "r²SCAN+rVV10": 150.0, "RPBE": 0.0}, {"member": "SiH3N(CH3)2", "note": "With shared crowding, 75 K. TiF3 leaves as fast as its vapour pressure in the model allows at 375 to 400 °C in r²SCAN+rVV10; 325 to 350 °C in optB88-vdW. That rate is an upper bound, and the pressure can be several powers of ten off, so any etching, onset or end of growth there is unsure.", "rev-vdW-DF2": 0.0, "r²SCAN+rVV10": 0.0, "optB88-vdW": 0.0, "RPBE": 0.0}, {"member": "SiH4", "note": "With shared crowding, 150 K. TiF3 leaves as fast as its vapour pressure in the model allows at 375 to 450 °C in r²SCAN+rVV10; 325 to 350 °C in optB88-vdW. That rate is an upper bound, and the pressure can be several powers of ten off, so any etching, onset or end of growth there is unsure. In rev-vdW-DF2 at 350 to 400 °C a dose converts or removes nearly all of the main solid in the one layer within reach, so with a deeper reach it might go on.", "RPBE": 0.0}, {"member": "SiH4 and then H2", "note": "With shared crowding, 150 K. TiF3 leaves as fast as its vapour pressure in the model allows at 375 to 450 °C in r²SCAN+rVV10; 325 to 350 °C in optB88-vdW. That rate is an upper bound, and the pressure can be several powers of ten off, so any etching, onset or end of growth there is unsure. In rev-vdW-DF2 at 350 to 400 °C a dose converts or removes nearly all of the main solid in the one layer within reach, so with a deeper reach it might go on.", "RPBE": 0.0}, {"member": "SiHCl3 and then H2", "note": "With shared crowding, 0 K. TiF3 leaves as fast as its vapour pressure in the model allows at 375 to 450 °C in r²SCAN+rVV10; 325 to 350 °C in optB88-vdW. That rate is an upper bound, and the pressure can be several powers of ten off, so any etching, onset or end of growth there is unsure. In rev-vdW-DF2 at 325 to 400 °C a dose converts or removes nearly all of the main solid in the one layer within reach, so with a deeper reach it might go on.", "optB88-vdW": 0.0, "RPBE": 0.0}]}]}